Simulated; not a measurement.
{"reaction": "SiHCl3 + AlCl3 → SiCl4 + AlHCl2", "what": "Exchange of ligands in the gas: H on Si changes places with Cl on the Al of AlCl3.", "about": "One reaction of two uncharged molecules in the gas. The first is a precursor for atomic layer or chemical vapour deposition, a fragment of one or the product of its earlier exchanges, and the other a co-reactant, etchant, by-product or radical that it may meet. Such reactions run where doses overlap, and are only analogues of those on a surface. The reaction was listed by rule, so the same pair may react faster in another way, and its molecules may never have been made. Each is taken as a monomer, though some, such as BH3 and many of Al's, dimerise. Formulas show which atoms are joined, and no multiple bonds.", "method": {"program": "PySCF 2.15.1, in Gaussian basis sets with density fitting. Elements beyond Kr have scalar-relativistic core potentials, and lighter ones no relativity.", "search": "The learned potential OrbMol-v2 searched each molecule's shapes, conformers and spins. It sought the path from random guesses with the bonds half made, and by drawing the free molecules together, and followed each saddle down on both sides. Isomers of one complex are taken to interconvert freely.", "structures": "The lowest few forms of each molecule and the lowest path's saddles were relaxed in ωB97X-D3(BJ), in def2-TZVP with def2-SVP on C and H. So were that path's intermediates, and the reactants' complex and the deepest one where the potential binds them by over 34 kJ/mol, in one whole spin. That functional also gave the harmonic vibrations (by finite differences), the dipoles, the Mayer bond orders and the Hirshfeld charges, whose free atoms are spherical, spin-restricted Hartree–Fock ones.", "energies": "Single points on those structures in def2-TZVPD, with no counterpoise correction. ωB97M-V is the main method, and each molecule has the spin that is lowest in it. Open shells are unrestricted, and so is a singlet saddle, pair's complex or molecule with a partly filled d shell, where ωB97X-D3(BJ) finds that lower. Those states were tested for stability only in that functional, from which the others start. The d⁰ molecules of Cr, Ru and Os were tested too, unless a doubt says otherwise, but are taken as open shells only where all four functionals prefer that by 8 kJ/mol or more, since exact exchange favours it. Other singlet molecules are restricted and untested. r²SCAN has no exact exchange, and usually puts barriers too low. Spin–orbit coupling is left out, but for the levels of free O, OH and halogen atoms, which are from separate first-order PBE0 runs in our DFT code.", "CCSD(T)": "On restricted Hartree–Fock orbitals with a frozen core, in def2-TZVPP, plus MP2's change on going to def2-QZVPP. It isn't extrapolated to a complete basis. Transition metals' outer s and p shells, and the d shells of Ga to Br and In to I, are correlated in these valence bases with no counterpoise correction, which overbinds their saddles and complexes (by up to 26 kJ/mol, or 39%, in a few tests in MP2).", "thermal_terms": "Ideal gases at 1 bar, of rigid rotors with unscaled harmonic vibrations, each in one conformer. The entropy of modes under about 100 cm⁻¹ is damped by Grimme's formula. All the methods share these terms.", "rates": "Transition-state theory from the free reactants over each saddle, with Eckart's tunnelling. That is in series with their meeting, as hard spheres 5 Å across, and with the products' parting, by detailed balance with such a meeting (or for a single product, with its falling apart at kT/h). They're forward rates, in the limit of high pressure, with any complex in a steady state. An error of 10 kJ/mol changes one eightfold at 300 °C. The shared entropies' error can be tenfold too, and isn't in the spread."}, "known_errors": ["Against measurements on small molecules, ωB97M-V missed three of our five marks. Its reaction enthalpies are off by 7 kJ/mol on average (8%) in 27 cases with no transition metal, which passed, and by 20 (24%) in 14 with one, which missed. Its 16 rates of abstraction are off threefold on average, which passed. Its 12 other rates are off twentyfold, and their changes between like cases by 106%, which missed. The worst are its only two of transition metals: Ti(NMe2)4 with NH3 is ten million times too slow, for no known reason, and Fe(CO)4 with H2, which changes spin, 20,000 times too fast. Its 20 activation energies are off by 7 kJ/mol (42%), which missed. In that order CCSD(T), which lacks that Ti case, is off by 6%, 16%, elevenfold, eightfold and 21%. Four more cases have no calculated rate. Nearly all the rates are of silanes and germanes, and none is of Mo, W, Ru, Rh or Ir, nor of an exchange between centres, a silylation, an addition to an oxo or a transfer of O.", "In 47 random cases with a rate, most of them small, a separate search from other random starts gave one over ten times higher in 1 (2%), by 300,000 times, and over ten times lower in 2.", "DFT refines only the potential's lowest saddle for a stage, unless that fails. "], "molecules": {"SiHCl3": {"spin": "singlet", "reacting_bonds": ["Si–H 1.47 Å, order 0.94"], "charges_e": ["Si +0.35"], "dipole_D": 0.83, "symmetry_number": 3}, "AlCl3": {"spin": "singlet", "reacting_bonds": ["Al–Cl 2.07 Å, order 1.27"], "charges_e": ["Al +0.54"], "dipole_D": 0.0, "symmetry_number": 6}, "SiCl4": {"spin": "singlet", "reacting_bonds": ["Si–Cl 2.02 Å, order 1.25"], "charges_e": ["Si +0.34"], "dipole_D": 0.01, "symmetry_number": 12}, "AlHCl2": {"spin": "singlet", "reacting_bonds": ["Al–H 1.56 Å, order 0.96"], "charges_e": ["Al +0.54"], "dipole_D": 1.08, "symmetry_number": 2}}, "reaction_enthalpy_at_298_K_kJ_mol": {"ωB97M-V": 56.2, "PW6B95-D3(BJ)": 58.1, "PBE0-D3(BJ)": 57.4, "r²SCAN-D4": 60.2, "CCSD(T)": 61.7, "range": "5.5 kJ/mol, 9% of their mean size", "signs": "agree"}, "of_which_zero_point_kJ_mol": -4.6, "reaction_entropy_at_298_K_J_mol_K": -7.5, "ωB97M-V_reaction_free_energy_at_1_bar_kJ_mol": {"100 °C": 59.0, "200 °C": 59.6, "300 °C": 60.1, "400 °C": 60.6}, "paths": [{"whole_spin": "singlet", "tries": 192, "path": "The lowest found. A lower one may exist.", "stages": [{"saddle_between": "the reactants' complex and the products' complex, by descents in DFT", "imaginary_mode_cm-1": "96i", "enthalpy_over_the_free_reactants_at_298_K_kJ_mol": {"ωB97M-V": 84.2, "PW6B95-D3(BJ)": 74.0, "PBE0-D3(BJ)": 70.5, "r²SCAN-D4": 75.0, "CCSD(T)": 90.9, "range": "20.4 kJ/mol, 26% of their mean size", "signs": "agree"}, "of_which_zero_point_kJ_mol": 3.3, "entropy_at_298_K_J_mol_K": -167.6, "parting": ["Si–H 1.61 Å, order 0.55", "Al–Cl 2.18 Å, order 0.81"], "forming": ["Si–Cl 2.40 Å, order 0.57", "Al–H 1.69 Å, order 0.40"], "other_bonds_between_the_two": ["Si–Al 2.86 Å, order 0.18"], "charge_on_the_first_reactants_atoms_e": -0.02, "structure_Å": "Cl 0.00 0.00 0.00; Si -0.28 -0.75 1.86; H 1.28 -0.59 2.21; Cl 0.10 -2.75 2.11; Cl -2.32 -0.79 2.10; Al 1.81 0.70 3.16; Cl -0.32 1.16 3.32; Cl 2.61 -0.13 4.88; Cl 2.87 2.00 1.93"}], "lowest_complexes_found": [{"what": "the reactants' complex", "enthalpy_over_the_free_reactants_at_298_K_kJ_mol": {"ωB97M-V": -36.6, "PW6B95-D3(BJ)": -38.9, "PBE0-D3(BJ)": -38.7, "r²SCAN-D4": -34.8, "range": "4.1 kJ/mol, 11% of their mean size", "signs": "agree"}, "entropy_at_298_K_J_mol_K": -148.1, "parting": ["Si–H 1.46 Å, order 0.94", "Al–Cl 2.10 Å, order 1.16"], "forming": ["Si–Cl 3.53 Å, order 0.04", "Al–H 3.20 Å, order 0.00"], "other_bonds_between_the_two": ["Cl–Al 2.45 Å, order 0.43"], "charge_on_the_first_reactants_atoms_e": 0.24}]}], "rates": {"°C": [100, 200, 300, 400], "log10_rate_constant_cm3_per_molecule_and_s": {"ωB97M-V": [-27.1, -24.5, -22.8, -21.6], "PW6B95-D3(BJ)": [-25.7, -23.4, -21.9, -20.8], "PBE0-D3(BJ)": [-25.2, -23.0, -21.6, -20.6], "r²SCAN-D4": [-25.8, -23.5, -22.0, -20.9], "CCSD(T)": [-28.0, -25.3, -23.4, -22.1], "range": [2.8, 2.3, 1.8, 1.5]}, "ωB97M-V_log10_chance_per_collision": [-17.5, -15.0, -13.4, -12.2], "ωB97M-V_limited_at_300_°C_by": "a saddle", "ωB97M-V_tunnelling_factor_at_the_highest_saddle": [1.0, 1.0, 1.0, 1.0]}, "run_times": ["search over shapes, conformers and spins, with the learned potential OrbMol-v2, 4 runs (4 to 5 atoms): 10 to 15 s each on 4 vCPUs (AMD EPYC, Intel Xeon).", "ωB97X-D3(BJ) relaxations and vibrations, and single points in four functionals, in PySCF, 2 runs (5 atoms): 83 to 105 s each on 8 vCPUs (AMD EPYC, Intel Xeon).", "ωB97X-D3(BJ) relaxations and vibrations, and single points in four functionals, in PySCF, 2 runs (4 atoms): 53 to 68 s each on 4 vCPUs (AMD EPYC).", "search for a reaction's path, with the learned potential OrbMol-v2, 2 runs (9 atoms): 201 to 401 s each on 16 vCPUs (AMD EPYC).", "ωB97X-D3(BJ) saddle search and vibrations, and single points in four functionals, in PySCF (9 atoms): 1,478 s on 16 vCPUs (AMD EPYC).", "ωB97X-D3(BJ) relaxation of a complex, its vibrations, and single points in four functionals, in PySCF (9 atoms): 616 s on 16 vCPUs (AMD EPYC).", "CCSD(T) in a triple-zeta basis, and MP2 in that and a quadruple-zeta one, in PySCF (9 atoms): 1,451 s on 16 vCPUs (AMD EPYC).", "CCSD(T) in a triple-zeta basis, and MP2 in that and a quadruple-zeta one, in PySCF, 3 runs (4 to 5 atoms): 31 to 143 s each on 4 vCPUs (AMD EPYC).", "CCSD(T) in a triple-zeta basis, and MP2 in that and a quadruple-zeta one, in PySCF (5 atoms): 164 s on 8 vCPUs (AMD EPYC)."]}